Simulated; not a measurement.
{"formula": "Sr2Ni3P3", "space_group": "Immm", "property": "plasma frequency and Fermi velocity", "method": {"name": "r²SCAN", "program": "The DFT code and BoltzTraP2 26.3.1", "known_error": "In our tests on 28 metals, its plasma frequencies missed the measured ones by 13% in the median and were mostly too high, most of all in the magnets Fe and FeSn, at 1.7 and 2.6 times the measured."}, "notes": ["BoltzTraP2 interpolated the bands from 972 irreducible k-points. The sums over the Fermi surface are at 300 K, without spin–orbit coupling. The plasma frequency is Drude's, unscreened. All electrons are taken to have one mean free path λ, which isn't calculated. Correlations that make electrons heavier are left out."], "values": {"plasma_frequency_eV": 3.07, "rms_fermi_velocity_1e5_m_per_s": 3.8, "resistivity_times_mean_free_path_1e-16_ohm_m2": 21.5, "lowest_plasma_frequency_eV": 1.96, "highest_plasma_frequency_eV": 3.7, "resistivity_times_mean_free_path_along_best_axis_1e-16_ohm_m2": 14.5, "resistivity_times_mean_free_path_along_worst_axis_1e-16_ohm_m2": 48.2}, "structure": {"cell": {"a": 3.957, "b": 4.103, "c": 33.357}, "sites": [["Sr", "4i", 0, 0, 0.1763], ["Sr", "4j", 0.5, 0, 0.0714], ["Ni", "2a", 0, 0, 0], ["Ni", "2c", 0.5, 0.5, 0], ["Ni", "4j", 0.5, 0, 0.2505], ["Ni", "4j", 0.5, 0, 0.392], ["P", "4i", 0, 0, 0.2825], ["P", "4i", 0, 0, 0.3617], ["P", "4j", 0.5, 0, 0.4612]], "relaxed_in": "r²SCAN", "starting_structure": "a guess, made by putting other elements into another crystal's structure, and relaxing or resizing it with learned potentials"}, "ground_state": {"method": "r²SCAN", "program": "dft", "energy_above_hull_meV_per_atom": 93, "magnetic_order": "none"}, "notes_on_the_results": {"notes": ["The plasma frequency is 3.70 eV along a, 3.27 along b and 1.96 along c, with a root mean square of 3.07. On their own k-mesh, these sums have 0.42 states per eV and atom at the Fermi level.", "The resistivity times λ is 14.5 × 10⁻¹⁶ Ω m² along a, 20.2 along b and 48.2 along c, with a harmonic mean of 21.5."]}, "run_times": {"this_property": ["r²SCAN single point with band energies, 7 runs (16 atoms, 160 k-points): from 13 s (bands at 57 k-points) to 51 s (bands at 972 k-points) on 16 vCPUs (AMD EPYC), summing to 3.9 min.", "BoltzTraP2, band interpolation and Boltzmann transport, 4 runs (16 atoms, 8 bands): from 4 s (354 irreducible k-points) to 8 s (57 irreducible k-points) on 4 vCPUs (Intel Xeon), summing to 24 s.", "Together these used 64 vCPU-minutes."]}}